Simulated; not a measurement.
{"title": "Ordered monolayers of R–SH (R = dodecyl) on bare hexagonal La₂O₃(0001)", "method": "Plane-wave PAW DFT in VASP 6.6.1, at 0 K with no vibrations. rev-vdW-DF2 relaxed the structures, and r²SCAN+rVV10, optB88-vdW and BEEF-vdW are single points on those. The three vdW-DFs use VASP's recommended PAW datasets at 500 eV, and r²SCAN+rVV10 harder ones at 600 eV. The single points have real-space projectors, a dipole correction and on a metal a finer mesh of k-points than the relaxations. Smearing is Gaussian, of 0.15 eV on a metal and otherwise 0.03, and energies are extrapolated to none. At each density, rigid molecules with extended chains were packed from random starts, the learned potential PET-MAD-S with D3 relaxed and varied the best of those, and DFT relaxed the lowest few. The free molecule is the lowest of up to four conformers, with its chain extended. A second search on the potential began from the lowest arrangements of the heads and their protons that it had found with ethyl tails. Where a layer seemed to lie too high it had a further start, which was built from a like layer with another tail or on a like face, or came from a longer search on the potential.", "known_errors": "This kind of calculation missed our marks against measured monolayers, each of which was compared at its measured density, or else at the one with the lowest energy per molecule. For 33 layers the change of work function was off by 0.5 to 0.6 eV (69 to 87%, by the functional), mostly too negative, which is about as poor as guessing one value. Only 8 of those were measured from a clean face, and there rev-vdW-DF2 was off by 0.4 eV (56%). The tilts of 22 were off by 23° (109%), mostly too large. The thicknesses of 13 were off by 18%, and the densities of 18 by 19%, both mostly too small. The energies are unchecked. A second, harder search of 55 random layers found a packing over 0.1 eV lower for 3 of them, by up to 0.3 eV (16%). It moved their changes of work function, which depend strongly on the packing, by about 0.14 eV (12%) on average, and by up to 1.6 eV. Finer k-points moved 16 layers' energies by at most 0.02 eV (0.3% on average). The layer is a perfect crystal with at most three molecules in its cell, on a flat face. So small a cell can space the heads unevenly, which overstates a layer's crowding. A real layer has disordered chains, domains and pinholes, and may rebuild the face, as thiolates do on Cu, Ag and Au by binding adatoms. The search started from the stated form of the head, with acidic protons free to move, so another form may be lower. No barrier to forming the layer, or to its falling apart, was calculated. The energies leave out the entropy that a gas loses on binding, and any solvent, so they don't by themselves say which density forms. ", "face": {"name": "bare hexagonal La₂O₃(0001)", "made": "The slab was cut from the bulk crystal, with 2 layers of five planes, of which the lowest is held. Its back is bare and relaxed. It keeps the lattice constants of r²SCAN+rVV10, and was relaxed again in each layer's own cell."}, "molecule": {"formula": "C₁₂H₂₆S", "smiles": "SCCCCCCCCCCCC", "R": "dodecyl"}, "equation": "R–SH → RS* + H*", "notation": "* marks what is on the face, and a negative energy is downhill from the clean face and the gas. The H* is on one of the face's anions. A tilt is from the face's normal, and the thickness runs from the clean face's highest atom to each molecule's highest, both other than H, and is averaged over the cell's molecules. The change of work function is that of the vacuum level over the face, against that under the slab. It leaves out band bending.", "layers": [{"molecules_per_nm²": 4.99, "area_per_molecule_Å²": 20.0, "molecules_in_the_cell": 2, "k_points": "3×3", "energy_per_area_in_rev-vdW-DF2_eV_per_nm²": -7.9, "thickness_Å": 16.2, "gauche_bonds_within_the_cell's_tails": 0, "each_molecule's_bonds_to_the_face_Å": ["S–La 3.00, S–La 3.02, S–La 3.26", "S–La 3.01, S–La 3.04, S–La 3.15"], "packings_relaxed_with_the_potential": 435, "DFT's_other_packings_above_it_eV_per_molecule": [0.03, 0.06, 0.13], "notes_on_the_results": {"doubts": ["One of the face's O has moved by 2.4 Å under the layer, and the values include that change of the face."]}}, {"molecules_per_nm²": 3.74, "area_per_molecule_Å²": 26.7, "molecules_in_the_cell": 2, "k_points": "2×3", "energy_per_area_in_rev-vdW-DF2_eV_per_nm²": -8.4, "thickness_Å": 12.4, "gauche_bonds_within_the_cell's_tails": 0, "each_molecule's_bonds_to_the_face_Å": ["S–La 3.06, S–La 3.09, S–La 3.15", "S–La 3.05, S–La 3.09, S–La 3.15"], "packings_relaxed_with_the_potential": 450, "DFT's_other_packings_above_it_eV_per_molecule": [0.15, 0.15, 0.25], "notes_on_the_results": {"doubts": ["One of the face's O has moved by 2.4 Å under the layer, and the values include that change of the face."]}}, {"molecules_per_nm²": 2.99, "area_per_molecule_Å²": 33.4, "molecules_in_the_cell": 2, "k_points": "2×3", "energy_per_area_in_rev-vdW-DF2_eV_per_nm²": -5.9, "thickness_Å": 9.9, "gauche_bonds_within_the_cell's_tails": 0, "each_molecule's_bonds_to_the_face_Å": ["S–La 3.01, S–La 3.02", "S–La 2.97, S–La 3.14, S–La 3.28"], "packings_relaxed_with_the_potential": 402, "DFT's_other_packings_above_it_eV_per_molecule": [0.05, 0.07, 0.15], "notes_on_the_results": {"doubts": ["One of the face's O has moved by 1.2 Å under the layer, and the values include that change of the face."]}}], "between_the_densities": {"molecules_per_nm²_with_the_lowest_energy_per_molecule": {"rev-vdW-DF2": 3.74, "r²SCAN+rVV10": 3.74, "optB88-vdW": 3.74, "BEEF-vdW": 3.74}, "one_density_is_within_0.05_eV_of_the_lowest_in_every_method": true, "energy_of_each_added_molecule_eV": {"from 2.99 to 3.74 per nm²": {"rev-vdW-DF2": -3.3, "r²SCAN+rVV10": -3.4, "optB88-vdW": -3.7, "BEEF-vdW": -3.3}}, "note": "An added molecule's energy is a small difference between two layers, which magnifies their errors several times."}, "structure_of_one_layer": {"molecules_per_nm²": 3.74, "cell_Å": [[-7.857, 0.0, 0.0], [0.0, -6.805, 0.0], [0.0, 0.0, 48.0]], "atoms_Å": ["O -3.93 -2.27 1.00 held", "La -5.89 -1.14 1.60 held", "O -1.97 -3.40 3.11 held", "La -3.93 -2.27 4.59 held", "O -5.90 -1.14 5.24 held", "O -4.02 -2.33 7.07", "La -5.80 -1.04 7.72", "O -1.35 -0.85 10.08", "La -3.79 -2.15 10.66", "O -6.08 -1.34 10.14", "O -0.00 -2.27 1.00 held", "La -1.97 -1.14 1.60 held", "O -5.90 -3.40 3.11 held", "La -0.00 -2.27 4.59 held", "O -1.97 -1.14 5.24 held", "O 0.07 -2.22 7.14", "La -2.03 -1.23 7.75", "O -3.84 -0.05 9.05", "La -0.04 -2.47 11.01", "O -2.10 -3.42 12.07", "O -1.97 -5.67 1.00 held", "La -3.93 -4.54 1.60 held", "O -0.00 0.00 3.11 held", "La -1.97 -5.67 4.59 held", "O -3.93 -4.54 5.24 held", "O -1.89 -5.73 7.07", "La -3.87 -4.63 7.75", "O -4.54 -4.25 10.08", "La -2.11 -5.55 10.66", "O -3.79 -6.82 12.07", "O -5.89 -5.67 1.00 held", "La -0.00 -4.54 1.60 held", "O -3.93 0.00 3.11 held", "La -5.90 -5.67 4.59 held", "O -0.00 -4.54 5.24 held", "O -5.98 -5.62 7.13", "La -0.10 -4.45 7.71", "O -2.06 -3.45 9.05", "La -5.85 -5.87 11.01", "O 0.18 -4.74 10.14", "S -8.22 -6.85 12.85", "C -7.95 -6.28 14.57", "C -8.75 -5.03 14.93", "C -8.47 -4.58 16.36", "C -8.99 -3.18 16.72", "C -8.46 -2.73 18.08", "C -8.80 -1.29 18.47", "C -8.17 -0.89 19.80", "C -8.45 0.55 20.22", "C -7.83 0.92 21.56", "C -8.11 2.35 22.00", "C -7.55 2.70 23.38", "C -7.87 4.13 23.81", "H -6.88 -6.07 14.71", "H -8.22 -7.11 15.25", "H -9.83 -5.22 14.78", "H -8.47 -4.22 14.22", "H -7.37 -4.59 16.52", "H -8.88 -5.32 17.07", "H -10.10 -3.17 16.72", "H -8.67 -2.46 15.94", "H -8.83 -3.42 18.87", "H -7.36 -2.85 18.08", "H -8.45 -0.61 17.67", "H -9.90 -1.17 18.53", "H -7.07 -1.04 19.74", "H -8.52 -1.57 20.60", "H -8.07 1.24 19.44", "H -9.54 0.71 20.26", "H -6.73 0.76 21.52", "H -8.20 0.22 22.34", "H -7.70 3.06 21.25", "H -9.21 2.52 22.00", "H -6.45 2.55 23.37", "H -7.95 1.99 24.12", "H -7.46 4.86 23.09", "H -8.96 4.29 23.85", "H -7.46 4.36 24.80", "S -5.54 -3.45 12.85", "C -5.79 -2.89 14.57", "C -4.94 -1.68 14.93", "C -5.19 -1.19 16.36", "C -4.46 0.11 16.70", "C -4.87 0.66 18.07", "C -4.17 1.96 18.46", "C -4.66 2.54 19.78", "C -3.94 3.81 20.20", "C -4.44 4.40 21.52", "C -3.71 5.67 21.94", "C -4.19 6.26 23.26", "C -3.44 7.53 23.66", "H -5.55 -3.74 15.25", "H -6.85 -2.64 14.71", "H -5.17 -0.87 14.22", "H -3.86 -1.92 14.79", "H -4.89 -1.98 17.08", "H -6.27 -1.04 16.50", "H -4.68 0.87 15.92", "H -3.36 -0.05 16.67", "H -5.97 0.82 18.07", "H -4.68 -0.10 18.85", "H -3.08 1.79 18.51", "H -4.32 2.71 17.65", "H -4.55 1.77 20.58", "H -5.75 2.74 19.71", "H -2.85 3.61 20.29", "H -4.04 4.57 19.40", "H -4.35 3.65 22.32", "H -5.53 4.62 21.43", "H -2.62 5.46 22.00", "H -3.82 6.44 21.14", "H -4.09 5.49 24.05", "H -5.27 6.48 23.19", "H -2.36 7.32 23.79", "H -3.54 8.30 22.89", "H -3.82 7.94 24.61", "H -3.44 -6.90 12.97", "H -2.42 -3.51 12.98"]}, "run_times": ["rev-vdW-DF2 relaxation of a molecule in VASP, with the learned potential PET-MAD-S choosing the steps, 2 runs (39 atoms): 254 to 431 s each on 32 vCPUs (AMD EPYC).", "single points of a molecule in VASP, in rev-vdW-DF2, optB88-vdW, BEEF-vdW (39 atoms): 370 s on 32 vCPUs (AMD EPYC).", "single points of a molecule in VASP, in r²SCAN+rVV10 (39 atoms): 375 s on 32 vCPUs (AMD EPYC).", "search over packings with the learned potential PET-MAD-S and D3, 21 runs (48 to 128 atoms): 265 to 1,422 s each on 32 vCPUs (AMD EPYC, Intel Xeon).", "rev-vdW-DF2 relaxation in VASP, with the learned potential PET-MAD-S choosing the steps, 12 runs (108 to 128 atoms): 991 to 3,447 s each on 32 vCPUs (AMD EPYC, Intel Xeon).", "rev-vdW-DF2 relaxation in VASP, with the learned potential PET-MAD-S choosing the steps, 7 runs (30 to 50 atoms): 948 to 3,904 s each on 16 vCPUs (AMD EPYC, Intel Xeon).", "single points in VASP, in rev-vdW-DF2, optB88-vdW, BEEF-vdW, 3 runs (108 to 128 atoms): 947 to 2,023 s each on 32 vCPUs (AMD EPYC, Intel Xeon).", "single points in VASP, in r²SCAN+rVV10, 6 runs (30 to 128 atoms): 832 to 5,261 s each on 32 vCPUs (AMD EPYC, Intel Xeon).", "single points in VASP, in rev-vdW-DF2, with spin, 3 runs (108 to 128 atoms): 948 to 2,876 s each on 32 vCPUs (AMD EPYC, Intel Xeon).", "single points in VASP, in rev-vdW-DF2, optB88-vdW, BEEF-vdW, 3 runs (30 to 50 atoms): 1,769 to 3,701 s each on 16 vCPUs (AMD EPYC, Intel Xeon)."]}